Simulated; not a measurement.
{"material": "P-3m1 PdTe₂(0001) on R-3m RbErS₂(0001)", "family": "metals on semiconductors and insulators", "design": {"substrate": "RbErS2", "film": "PdTe2", "fit": 1}, "method": "One abrupt interface between two stoichiometric slabs in vacuum, at 0 K, with the film strained to the substrate. Indices are on the axes of each space group's standard setting. Each crystal was relaxed beforehand in r²SCAN+rVV10 in VASP. The learned potential PET-MAD ranked its faces and endings, and with D3 chose the arrangement, and but for magnetic metals and some other magnets set the film's thinning and inner displacements and each slab's far face, which DFT holds as they are. r²SCAN+rVV10 in our DFT code (PAW, 480 eV, dipole correction) relaxed up to 6 Å on each side of the interface, and the same atoms of each slab alone, for up to three pairs of endings. The values are those of the pair with the highest work of separation less the cost of its two cuts, which is the potential's less what the bare slabs gain in DFT. Band edges are those of the unstrained bulk crystals in HSE06, plus any spin–orbit shift from r²SCAN in VASP, lined up by the atoms' potentials in each slab's middle, and followed to the interface along any field there.", "check_against_measurements": {"summary": "The barriers were compared with published measurements on 249 pairs, whatever face was measured and with a pair's two barriers related by its measured gap, and were 0.45 eV off for electrons and 0.53 for holes (root mean square), with the largest misses on wide gaps. Their differences between two substrates under one metal beat predicting none, though for electrons only narrowly without the gaps of over 5 eV, but those between two metals on one substrate didn't: they were 0.44 eV off against 0.38, though 70% of those measured at 0.2 eV or more had the right sign. The works were compared with those of 62 pairs, mostly from liquid drops on ceramics or glass and then raised by 28% (the median by which the solid metals' calculated surface energies exceed their liquids' measured surface tensions), and were 0.76 J/m² too high on average, most of all on nitrides, SiC and diamond, and their differences were worse than predicting none (1.04 against 0.54 J/m²). The dipole is unchecked. Where two metals' barriers were calculated to differ by 0.65 eV or more, the measured difference was typically a third of that, so a ranking of metals is the calculation's, and may not hold in real contacts. The 25 electron barriers that were calculated at 0.6 eV or less, with 1.5 eV or more for holes, were 0.5 eV too low on average. About a fifth of the library was added after this comparison: most of its magnets, ordered alloys and semimetals, every crystal of over 24 atoms, and those with Pr, Nd or a noble gas. Eleven electron barriers with those metals, seven of them Cr's, were then 0.77 eV off, or 0.43 without Cr on BN, which was 2.2 eV too low. Three more were stopped unfinished.", "properties": {"electron barrier": {"bar": "missed, with an error in a change of substrate of 0.63 eV, against a bar of 0.40 and 1.31 for predicting no change", "least_change_taken_as_resolved": "0.65 eV"}, "hole barrier": {"bar": "missed, with an error in a change of substrate of 0.80 eV, against a bar of 0.40 and 1.71 for predicting no change", "least_change_taken_as_resolved": "0.8 eV"}}, "failed": {"a barrier's change between two metals on one substrate": "an error of 0.44 eV, against a bar of 0.40 and 0.38 for predicting no change", "work of separation": "an error in a change of 1.04 J/m², against a bar of 0.45 and 0.54 for predicting no change"}}, "known_limit": "Against measurements of liquid metals on crystals with a gap, this method's works of separation did worse than predicting no change. They are those of ideal, clean faces, and can be many times the measured ones, above all on diamond, SiC and nitrides. Where our DFT code holds a lanthanide's 4f shell in the core, it uses pslibrary's PAW files with an added f projector. That projector was set by agreement with VASP, so a repeat in VASP isn't wholly independent.", "warnings": ["The 4f electrons of Er are held in the core, as for a trivalent atom, by pslibrary's PAW files with an added f projector that was set by agreement with VASP.", "Nothing tests how far the two crystals would react in time, or whether this interface could be grown. Other faces, endings or oxygen contents can give very different values."], "caution": "Some of these results are doubtful; see the notes after them.", "substrate": {"formula": "RbErS2", "space_group": "R-3m", "lattice_lengths_A": [3.999, 3.999, 22.825], "face": "(0001)", "cells_in_the_ending": 2, "outer_planes_before_relaxing": "Rb, S₂ at 2.3 Å", "on_the_relaxed_bare_face": "each element's outermost atom lies at a depth of 0.0 Å for Rb, 2.0 Å for S and 3.5 Å for Er", "hse06_gap_eV": 3.16, "r2scan_rvv10_gap_without_spin_orbit_coupling_eV": 2.63, "spin_orbit_coupling_included": true, "bare_ionisation_energy_eV": 2.03, "bare_electron_affinity_eV": -1.13}, "film": {"formula": "PdTe2", "space_group": "P-3m1", "lattice_lengths_A": [4.056, 4.056, 5.169], "face": "(0001)", "cells_in_the_ending": 1, "outer_planes_before_relaxing": "Te, Pd at 1.4 Å, Te at 2.7 Å", "on_the_relaxed_bare_face": "each element's outermost atom lies at a depth of 0.0 Å for Te and 1.4 Å for Pd", "note": "The lattice lengths are the unstrained crystal's, and the bare levels the strained film's.", "bare_work_function_eV": 4.89}, "fit": "2 cells of PdTe₂(0001) on 2 of RbErS₂(0001), with [11-20] along [11-20], in 27.7 Å² and 42 atoms; the film is strained by −1.4% and −1.4% in the plane and +2.0% along its normal", "values": {"electron_barrier_eV": 2.89, "hole_barrier_eV": 0.27, "work_of_separation_J_per_m2": 0.38, "shortest_distance_across_A": 3.81, "interface_dipole_eV": 3.13}, "standard_errors": {"electron_barrier_eV": 0.2, "hole_barrier_eV": 0.2, "interface_dipole_eV": 0.2}, "definitions": {"electron_barrier_eV": "The substrate's conduction edge less the Fermi level.", "hole_barrier_eV": "The Fermi level less the substrate's valence edge.", "work_of_separation_J_per_m2": "The energy to part the interface into two relaxed slabs, with the film still strained.", "shortest_distance_across_A": "The shortest distance between an atom of the substrate and one of the film.", "interface_dipole_eV": "How far joining raises the film's levels against the substrate's, from where a common vacuum level puts them.", "standard_errors": "Rough allowances for tied endings, a field in a slab, charge in r²SCAN's bands or a semimetal's gap on the k-mesh. They aren't statistical, and leave out the method's own error."}, "search": ["the learned potential PET-MAD, with D3's dispersion, relaxed 32 placings, and has a work of separation of 0.49 J/m² for this one", "RbErS₂(0001) is made neutral by a partly filled outer plane, and ends, before relaxing and in 2 cells of its face, in Rb, S₂ at 2.3 Å", "PdTe₂ ends, before relaxing and in one cell of its face, in Te, Pd at 1.4 Å, Te at 2.7 Å", "the potential has no spin, and was given Y in place of Er"], "other_endings": [], "bonding": "shortest distance across 3.81 Å (Te–Rb, the film's atom first); contacts within 1.17 times their covalent radii and 0.7 Å of both atoms' shortest: Te–Rb 10.8 per nm² at 3.81–3.84 Å", "structure": {"cell_A": [[-2.0, 3.463, 0.0], [-5.999, -3.463, 0.0], [0.0, 0.0, 51.84]], "symbols": "Rb S S Er Er S S Rb Rb S S Er Er S S Rb Rb S S Er Er S S Rb Te Pd Te Te Pd Te Te Pd Te Te Pd Te Te Pd Te Te Pd Te", "substrate_atoms": 24, "positions_from_the_learned_potential_A": [[-4.02, -0.01, 6.56], [-6.0, -1.15, 8.64], [-2.01, -1.16, 8.62], [-1.99, 1.16, 10.1], [-4.02, -2.32, 10.14], [-3.99, 0.01, 11.62], [-0.01, -0.01, 11.62], [-4.0, 2.31, 13.94], [-6.0, -1.15, 13.94], [-6.0, 1.15, 16.28], [-2.0, 1.15, 16.28], [-2.0, 3.46, 17.75], [-4.0, -0.0, 17.75], [-4.0, 2.31, 19.21], [-6.0, -1.15, 19.21], [-2.0, 1.15, 21.55], [-6.0, 1.15, 21.55], [-4.02, -0.01, 23.8], [-5.99, -3.46, 23.8], [-6.02, -1.16, 25.37], [-3.99, 2.31, 25.33], [-2.01, 1.15, 26.78], [-4.0, -2.3, 26.8], [-4.0, 0.02, 28.98], [-1.99, -1.13, 45.28], [-3.99, 0.03, 43.87], [-1.99, 1.18, 42.5], [-1.99, -1.12, 40.01], [-3.99, 0.03, 38.6], [-1.99, 1.19, 37.2], [-1.99, -1.13, 34.73], [-3.99, 0.03, 33.35], [-1.98, 1.19, 31.95], [-5.99, -1.13, 45.28], [-5.99, -3.44, 43.87], [-3.99, -2.28, 42.5], [-5.99, -1.12, 40.01], [-5.99, -3.43, 38.6], [-3.99, -2.28, 37.2], [-5.99, -1.12, 34.76], [-5.99, -3.43, 33.36], [-4.0, -2.29, 31.96]], "relaxed_positions_A": [[-4.02, -0.01, 6.56], [-6.0, -1.15, 8.64], [-2.01, -1.16, 8.62], [-1.99, 1.16, 10.1], [-4.02, -2.32, 10.14], [-3.99, 0.01, 11.62], [-0.01, -0.01, 11.62], [-4.0, 2.31, 13.94], [-6.0, -1.15, 13.94], [-6.0, 1.15, 16.28], [-2.0, 1.15, 16.28], [-2.0, 3.46, 17.75], [-4.0, 0.0, 17.75], [-4.0, 2.31, 19.21], [-6.0, -1.15, 19.21], [-2.0, 1.15, 21.55], [-6.0, 1.15, 21.55], [-4.01, -0.0, 23.87], [-5.99, -3.46, 23.87], [-6.02, -1.16, 25.37], [-3.99, 2.32, 25.34], [-2.01, 1.15, 26.77], [-4.0, -2.3, 26.78], [-4.01, 0.0, 28.95], [-2.02, -1.15, 45.29], [-4.02, 0.01, 43.88], [-2.02, 1.16, 42.5], [-2.02, -1.14, 40.02], [-4.02, 0.01, 38.61], [-2.02, 1.17, 37.21], [-1.98, -1.12, 34.77], [-3.98, 0.03, 33.39], [-1.98, 1.19, 31.99], [-6.02, -1.15, 45.29], [-6.02, -3.46, 43.88], [-4.02, -2.3, 42.5], [-6.02, -1.14, 40.02], [-6.02, -3.45, 38.61], [-4.02, -2.3, 37.21], [-5.98, -1.12, 34.79], [-5.99, -3.44, 33.39], [-3.99, -2.28, 32.0]], "largest_force_eV_per_A": 0.008}, "notes_on_the_results": {"warnings": ["Alone, the slab of RbErS₂ has states deep in its gap, as a face that isn't fully reconstructed does. Its bare levels, the dipole and the work may therefore be far from a real surface's, and so may the line-up where the crystals hardly bond.", "The Fermi level has reached r²SCAN's own valence band, whose carriers hold it back, so the barriers are less sure. The edges are read just behind the relaxed atoms."]}, "run_times": ["structure search with the learned potential PET-MAD and D3 (42 atoms): 85 s on 16 vCPUs (AMD EPYC).", "r²SCAN+rVV10 potentials and edges of a bulk crystal in our DFT code (4 atoms): 11 s on 16 vCPUs (Intel Xeon).", "HSE06 band edges of a bulk crystal in our DFT code (4 atoms): 19 s on 16 vCPUs (AMD EPYC).", "r²SCAN+rVV10 relaxation of a slab in our DFT code, 3 runs (18 to 42 atoms): 32 to 119 s each on 16 vCPUs (Intel Xeon).", "r²SCAN+rVV10 single point of a slab in our DFT code, 3 runs (18 to 42 atoms): 17 to 125 s each on 16 vCPUs (AMD EPYC, Intel Xeon)."]}